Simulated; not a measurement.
{"formula": "Zr2O(AsO4)2", "space_group": "Cmce", "property": "orbital make-up of the electronic states", "method": {"name": "r²SCAN, with Löwdin's projections of the states", "program": "our DFT code", "known_error": "In our tests on 61 crystals, our DFT code and VASP agreed within 0.05 eV on a centre and 1 point on a share nine times in ten, but another choice of orbitals often changes a share by 10 to 60% of itself, and typically moves a centre by 0.1 eV, or by 0.3 for an early metal's d and 0.7 for a metal's p."}, "notes": ["Our DFT code projects the states on free atoms' orbitals, made orthogonal by Löwdin's method, and our own script averages over energy, so counts and shares are approximate.", "A shell's centre is the mean energy of the middle 80% of its filled states, over all its element's atoms, and its marks are the means around their 10% and 90% points. Its count includes its share of the bonds, so a formally empty shell has one too.", "What a shell has below the lowest energy that is counted, as in the 2s bands of N, O and F, is left out, so its count can be short.", "Energies are from the valence-band top, and states are counted down to −12 eV, or −17 for As 4s. A shell may have gaps between its marks, so its centre is a mean and needn't be a level. Weight in a distant band can pull a mark far out, and the centre too.", "The shares of the highest filled and the lowest empty state are means over any states that are degenerate with them. Those within 0.3 eV can differ, since a flatter band nearby can outweigh that state.", "The rest of the states lies in shells that aren't named, such as most elements' outer s, or in no orbital, as between the atoms. Most metals' empty p shells aren't projected on, so their neighbours' counts and shares take in part of that weight.", "The remaining notes are on the crystal's structure and ground state.", "The gap in r²SCAN is typically 20 to 30% too narrow, by our tests."], "values": {"filled_shells": {"Zr 4d": {"electrons_per_atom": 1.7, "centre_eV": -3.01, "lower_mark_eV": -6.0, "upper_mark_eV": -1.0}, "As 4s": {"electrons_per_atom": 0.5, "centre_eV": -8.37, "lower_mark_eV": -8.8, "upper_mark_eV": -7.4}, "As 4p": {"electrons_per_atom": 1.1, "centre_eV": -4.67, "lower_mark_eV": -5.5, "upper_mark_eV": -2.2}, "O 2p": {"electrons_per_atom": 4.9, "centre_eV": -2.19, "lower_mark_eV": -5.6, "upper_mark_eV": -0.4}}, "shares_within_0.3_eV_of_the_valence_band_top_percent": {"O 2p": 97, "Zr 4d": 2, "the rest": 1}, "shares_within_0.3_eV_of_the_conduction_band_bottom_percent": {"Zr 4d": 76, "O 2p": 8, "As 4s": 5, "As 4p": 4, "the rest": 7}, "shares_of_the_highest_filled_state_percent": {"O 2p": 98, "Zr 4d": 2, "the rest": 1}, "shares_of_the_lowest_empty_state_percent": {"Zr 4d": 42, "As 4s": 27, "O 2p": 14, "As 4p": 1, "the rest": 15}}, "structure": {"cell": {"a": 6.774, "b": 8.989, "c": 12.305}, "sites": [["Zr", "8f", 0, 0.2017, 0.0574], ["As", "8f", 0, 0.1012, 0.3503], ["O", "4a", 0, 0, 0], ["O", "8f", 0, 0.0777, 0.6198], ["O", "8f", 0, 0.1259, 0.2173], ["O", "16g", 0.1808, 0.1968, 0.4174]], "relaxed_in": "r²SCAN", "starting_structure": "a guess, made by putting other elements into another crystal's structure, and relaxing or resizing it with learned potentials"}, "ground_state": {"method": "r²SCAN", "program": "our DFT code", "energy_above_hull_meV_per_atom": 8, "magnetic_order": "none"}, "notes_on_the_results": {"notes": ["The remaining notes are on the crystal's structure and ground state.", "The crystal lies 8 meV per atom above another structure of this formula, one built by analogy with a form of Zr₂P₂O₉, in space group C2/m."]}, "run_times": {"this_property": ["Our DFT code, r²SCAN single point with density of states (26 atoms, 75 k-points, 500-point k-mesh for the density of states): 31 s on 16 vCPUs (AMD EPYC)."]}}